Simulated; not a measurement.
{"property": "cleavage", "host": "LiTaO3", "host_structure": "LiNbO3-type", "plane": "(0 0 0 1)", "series": ["The cleavage of LiNbO3-type LiTaO3", "The cleavage of LiNbO3-type crystals on (0 0 0 1)"], "definition": "The work of separation is the energy to part the crystal at a cut, per unit area, and so is the sum of the two new faces' energies. The rigid one moves the two sides apart with no atom relaxed, and the traction is its slope with the opening. The cut is the one with the lowest relaxed work that was found in the plane's own cell, and the lowest work also counts any wider cell that was searched. Griffith's toughness is the stress intensity at which a sharp mode-I crack on this plane releases the lowest work, by anisotropic elasticity in plane strain. It is given as a range over the directions of the crack's front. It leaves out lattice trapping and plastic flow, so a ductile metal's real toughness is far higher. The z axis is the plane's normal, so a slab's upper face is (0 0 0 1).", "method": "r²SCAN in VASP 6.6.1 (a patched build), on 40 atoms that are 18.4 Å thick, in a cell of 5.14 × 5.14 Å at 60°, with about 12.5 Å of vacuum once they're apart. The learned potential PET-MAD ranked 10 cuts of the plane's own cell, and searched the lowest for other forms, in 76 relaxations from shakes and bursts of heat. It searched 3 doubled cells likewise, for reconstructions and stepped cuts, in 4314 more. r²SCAN then relaxed the starts that are listed, and every value and structure here is DFT's. No atom was added or removed, and a reconstruction of a longer period would be missed. Forms in which N or O pairs as in a molecule were left out, where there was any other. Proposed forms in which a layer peels off were left out, since in a metastable crystal they begin another phase. So were clean faces on which the search's heat or hard shakes had put an atom on another element's site, or sunk one metal below another, which takes diffusion. The slab's middle, with 10 of its atoms, was held as in the crystal. The rest was relaxed on 9 k-points, and the energy is on 25 k-points, with Gaussian smearing of 0.07 eV and, where its faces differ, a dipole correction. A relaxation had that only if the slab has a gap and its two vacuum levels differ by over 1 eV. The closed cell has the same points in the plane, and its cut was opened by lengthening its third vector. All values are from plane waves to 600 eV and the PAW datasets Li_sv_GW, Ta_sv_GW and O_GW_new. Stresses were corrected for the basis's Pulay stress. Moments, parallel on each face, were tried on the atoms that lose bonds, in the rigid cut and in any low slab with a gap under 0.6 eV. A magnetic state is given if it's over 4 meV lower, so where moments are just setting in, a traction can be too high by a few per cent of the peak. PBEsol and r²SCAN+rVV10 repeated the key energies, and the traction at r²SCAN's peak, as single points on its structures, strained to their own lattices, but for r²SCAN+rVV10, which is on r²SCAN's. HSE06 repeated the relaxed work on the unstrained structures and 9 k-points, with r²SCAN's change to the finer mesh added. The other functionals had the starting moments of r²SCAN's magnetic states, and tried no others. Bader's charges are from critic2. Neighbours are listed out to 2.34 Å, or to 1.22 times the nearest one's distance if that is more, and gaps are those on the k-mesh. There is no spin–orbit coupling, zero-point motion or temperature.", "known_errors": "On the cases calculated so far, the main method missed its check against published measurements, most of them taken from abstracts or at second hand: Griffith's toughness was off by 31% (0.18 MPa√m) at the median of 37 measured planes of brittle crystals, and too low in 25, and the order was right in 92% of the pairs whose measurements differ by over 30%. The plane of lowest toughness was one that is seen to cleave most readily in 36 of 47 crystals. In a sample of planes, a finer k-mesh or a thicker slab moved the work by under 1%, but by 3% where a face reconstructs deeply. Single points in a second code, our DFT code, on the same structures gave most works within 2%, and all within about 4%. With dispersion a slab still attracts its images: twice the vacuum raised such functionals' works by up to 0.013 J/m², which is 3% of a layered crystal's. A harder search of the wider cells was then added wherever a wider form competes, except in metallic elements, but such a plane may have a still lower one. The traction is that of the cut of the lowest rigid work, and on the learned potential another cut's peak is over 10% lower in 4% of planes.", "doubts": ["Some of these results are doubtful; see the notes after them."], "rigid_work_of_separation_J_per_m2": {"r2SCAN": 6.99, "PBEsol": 6.59, "r2SCAN+rVV10": 7.39}, "relaxed_work_of_separation_J_per_m2": {"r2SCAN": 3.63, "PBEsol": 3.36, "r2SCAN+rVV10": 4.06, "HSE06": 3.21}, "relaxed_work_of_separation_in_a_wider_cell_J_per_m2": {"r2SCAN": 2.54, "PBEsol": 2.35, "r2SCAN+rVV10": 2.97, "HSE06": 2.18}, "agreement_on_the_lowest_work": "The methods span 0.79 J/m², or 31% of their mean size.", "peak_traction_GPa": {"r2SCAN": 42.6, "PBEsol": 40.5, "r2SCAN+rVV10": 43.9}, "agreement_on_the_traction": "The methods span 3.4 GPa, or 8% of their mean size.", "opening_at_the_peak_r2SCAN_ang": 0.6, "Griffith_toughness_r2SCAN_MPa_sqrt_m": [0.81, 0.81], "stiffness_along_the_normal_r2SCAN_GPa": 291, "cut": {"bonds_broken_in_the_cell": "1 Ta–O of 1.92 Å, 1 Li–O of 2.03 Å, 2 Ta–O of 2.07 Å, 4 Li–O of 2.28 Å", "outermost_atoms": "1 Li on the upper face and 1 O on the lower", "shape": "the sides interlock by 0.65 Å", "bonds_broken_per_nm2": 35.0, "rigid_work_per_broken_bond_r2SCAN_eV": 1.25}, "perfect_crystal_r2SCAN": {"space_group": "R3c (161)", "conventional_cell_to_which_the_indices_refer": {"a_ang": 5.136, "c_ang": 13.798, "gamma": 120.0}, "gap_eV": 4.34, "atoms": [{"element": "Ta", "neighbours_ang": "3 O at 1.915, 3 O at 2.068", "bader_charge_e": 2.98}, {"element": "O", "neighbours_ang": "1 Ta at 1.915, 1 Li at 2.034, 1 Ta at 2.068, 1 Li at 2.276", "bader_charge_e": -1.29}, {"element": "Li", "neighbours_ang": "3 O at 2.034, 3 O at 2.276", "bader_charge_e": 0.9}]}, "rigid_opening_r2SCAN": {"columns": ["opening_ang", "energy_J_per_m2", "traction_GPa", "gap_eV", "largest_moment_muB"], "rows": ["0 | 0.0 | -0.02 | 4.34 | –", "0.15 | 0.172 | 21.5 | 4.01 | –", "0.3 | 0.605 | 35.1 | 3.58 | –", "0.45 | 1.185 | 41.4 | 3.23 | –", "0.6 | 1.82 | 42.6 | 2.98 | –", "0.8 | 2.646 | 39.5 | 2.78 | –", "1.05 | 3.545 | 32.6 | 2.69 | –", "1.4 | 4.498 | 22.6 | 2.62 | –", "1.9 | 5.36 | 13.0 | 2.48 | –", "2.6 | 6.019 | 6.76 | 1.76 | –", "3.6 | 6.486 | 3.12 | 0.58 | –", "apart | 6.987 | – | 0.0 | 0.32"]}, "starts_on_the_coarser_mesh_r2SCAN": [{"start": "the rigid cut", "work_J_per_m2": 3.63, "ended": "as the one given"}, {"start": "the rigid cut", "cut": {"bonds_broken_in_the_cell": "3 Ta–O of 2.07 Å, 3 Li–O of 2.28 Å", "outermost_atoms": "1 Li on the upper face and 1 Ta on the lower", "gap_between_its_atomic_planes_ang": 0.69}, "work_J_per_m2": 7.1}, {"start": "a shake of the best", "work_J_per_m2": 3.63}, {"start": "the potential's lowest", "cells": 2, "cut": "another, which is stepped", "work_J_per_m2": 2.63}, {"start": "the potential's lowest", "cells": 2, "cut": "another, which is stepped", "work_J_per_m2": 2.78}, {"start": "a shake of the best", "cells": 2, "cut": "another, which is stepped", "work_J_per_m2": 2.63}, {"start": "the potential's lowest", "cells": 2, "cut": "another, which is stepped", "work_J_per_m2": 2.54, "ended": "as the one given"}, {"start": "a shake of the best", "cells": 2, "cut": "another, which is stepped", "work_J_per_m2": 2.54}], "relaxed_slab_r2SCAN": {"slab_gap_eV": 1.36, "ionisation_energy_of_the_highest_filled_level_which_may_be_a_surface_state_eV": {"upper_face": 3.0, "lower_face": 9.89}, "outermost_atoms_of_the_upper_face": [{"element": "Li", "depth_ang": 0.0, "moved_outwards_ang": 0.25, "moved_sideways_ang": 1.38, "neighbours_ang": "2 O at 1.759", "bader_charge_e": 0.91}, {"element": "O", "depth_ang": 0.49, "moved_outwards_ang": 0.41, "moved_sideways_ang": 1.0, "neighbours_ang": "1 Li at 1.755, 1 Ta at 1.810", "bader_charge_e": -1.25}, {"element": "O", "depth_ang": 1.14, "moved_outwards_ang": -0.24, "moved_sideways_ang": 0.47, "neighbours_ang": "1 Li at 1.764, 1 Ta at 1.833, 1 Li at 1.922", "bader_charge_e": -1.29}, {"element": "Ta", "depth_ang": 1.97, "moved_outwards_ang": -0.11, "moved_sideways_ang": 0.33, "neighbours_ang": "1 O at 1.810, 1 O at 1.833, 1 O at 1.906, 1 O at 2.026, 1 O at 2.169", "bader_charge_e": 2.81}], "outermost_atoms_of_the_lower_face": [{"element": "O", "depth_ang": 0.0, "moved_outwards_ang": 0.08, "moved_sideways_ang": 1.59, "neighbours_ang": "1 Ta at 1.718", "bader_charge_e": -0.92}, {"element": "Ta", "depth_ang": 1.72, "moved_outwards_ang": -0.29, "moved_sideways_ang": 0.01, "neighbours_ang": "1 O at 1.718, 3 O at 1.915", "bader_charge_e": 2.75}, {"element": "O", "depth_ang": 2.46, "moved_outwards_ang": -0.08, "moved_sideways_ang": 0.14, "neighbours_ang": "1 Ta at 1.915, 1 Li at 1.916, 1 Ta at 1.999", "bader_charge_e": -1.28}], "structure": {"cell_ang": [[5.136, 0.0, 0.0], [2.568, 4.448, 0.0], [0.0, 0.0, 31.6]], "atoms_ang": ["Ta 0.009 0.001 9.850", "O 0.012 -2.969 6.168", "O -1.628 -0.198 10.926", "O 0.655 1.516 10.928", "Li 2.573 1.482 11.572", "Ta 2.580 1.483 7.887", "O 1.595 0.020 8.632", "O -0.795 1.364 8.630", "O -0.763 -1.377 8.625", "Li -2.550 -1.480 9.294", "Ta 2.568 1.483 14.491", "O 0.995 -1.320 10.926", "O 0.922 1.274 15.448", "O 3.210 3.012 15.448", "Li 5.136 2.965 16.103", "Ta 5.139 2.965 12.170", "O 4.135 1.657 13.223", "O 1.639 2.751 13.223", "O 1.940 0.042 13.221", "Li 0.000 0.000 13.804", "Ta 5.107 2.971 19.021", "O 3.571 0.162 15.448", "O 3.500 2.696 20.031", "O 5.781 4.448 20.116", "Li 7.723 4.340 20.561", "Ta 7.704 4.448 16.790", "O 6.700 3.127 17.748", "O 4.213 4.239 17.748", "O 4.493 1.529 17.748", "Li 2.570 1.503 18.216", "Ta 7.378 4.497 23.579", "O 6.107 1.612 20.029", "O 5.896 3.801 24.404", "O 8.309 4.979 25.055", "Li 9.948 4.593 25.549", "Ta 10.147 5.889 21.316", "O 9.140 4.636 22.323", "O 6.618 5.937 22.588", "O 7.027 3.039 22.217", "Li 5.101 3.082 22.808"]}}, "slab_in_the_wider_cell_r2SCAN": {"cell": "5.14 × 8.90 Å", "sort": "a stepped cut, which shares the atoms otherwise between the sides", "slab_gap_eV": 3.62, "ionisation_energy_of_the_highest_filled_level_which_may_be_a_surface_state_eV": {"upper_face": 5.62, "lower_face": 6.47}, "outermost_atoms_of_the_upper_face": [{"element": "Li", "depth_ang": 0.0, "neighbours_ang": "1 O at 1.858, 1 O at 1.884, 1 O at 2.154", "bader_charge_e": 0.91}, {"element": "Li", "depth_ang": 0.18, "neighbours_ang": "1 O at 1.864, 1 O at 1.892, 1 O at 2.237", "bader_charge_e": 0.91}, {"element": "O", "depth_ang": 0.61, "neighbours_ang": "1 Ta at 1.777, 1 Li at 1.858", "bader_charge_e": -1.14}, {"element": "O", "depth_ang": 0.78, "neighbours_ang": "1 Li at 1.864, 1 Ta at 1.948, 1 Ta at 2.109, 1 Li at 2.154", "bader_charge_e": -1.36}, {"element": "O", "depth_ang": 0.8, "neighbours_ang": "1 Ta at 1.809, 1 Li at 1.892, 1 Li at 2.179", "bader_charge_e": -1.23}], "outermost_atoms_of_the_lower_face": [{"element": "Li", "depth_ang": 0.0, "neighbours_ang": "2 O at 1.917", "bader_charge_e": 0.92}, {"element": "O", "depth_ang": 0.32, "neighbours_ang": "1 Ta at 1.798, 1 Li at 1.914", "bader_charge_e": -1.2}, {"element": "O", "depth_ang": 0.39, "neighbours_ang": "1 Ta at 1.799, 1 Li at 1.921", "bader_charge_e": -1.2}, {"element": "Ta", "depth_ang": 2.04, "neighbours_ang": "1 O at 1.798, 1 O at 1.859, 2 O at 1.886", "bader_charge_e": 2.78}, {"element": "Ta", "depth_ang": 2.1, "neighbours_ang": "1 O at 1.799, 2 O at 1.865, 1 O at 1.905", "bader_charge_e": 2.78}], "structure": {"cell_ang": [[2.568, 4.448, 0.0], [-7.704, 4.448, 0.0], [0.0, 0.0, 31.6]], "atoms_ang": ["Ta -0.010 0.002 9.755", "Ta 5.142 -0.013 9.953", "O 1.002 -1.285 10.765", "O -3.288 1.503 6.137", "O 0.629 1.535 10.718", "O 6.107 -1.366 10.859", "O 3.471 -0.185 10.856", "O 5.785 5.856 6.062", "Li -0.014 -2.943 11.519", "Li 5.105 1.424 5.745", "Ta 0.134 -2.989 7.784", "Ta 4.994 -2.963 7.840", "O 1.625 0.047 8.418", "O -0.884 1.322 8.361", "O -0.700 -1.412 8.400", "O 6.706 0.021 8.614", "O 4.352 1.370 8.634", "O 4.350 -1.389 8.609", "Li 0.032 2.896 9.174", "Li 5.113 3.025 9.345", "Ta 0.000 -2.965 14.491", "Ta 5.136 -2.965 14.491", "O 1.003 -4.286 15.448", "O -1.625 -0.216 10.749", "O 0.642 -1.436 15.448", "O 6.139 -4.286 15.448", "O 3.490 -3.174 15.448", "O 5.799 1.511 10.884", "Li 0.000 -5.930 16.103", "Li 5.139 -2.989 11.579", "Ta -0.018 -5.921 12.205", "Ta 5.152 -5.944 12.157", "O 1.549 -2.812 13.110", "O -0.904 -1.707 13.079", "O -0.671 -4.400 13.129", "O 6.715 -2.798 13.113", "O 4.196 -1.683 13.136", "O 4.529 -4.402 13.091", "Li 0.000 0.000 13.804", "Li 5.136 0.000 13.804", "Ta 0.026 -5.944 19.120", "Ta 5.144 -5.905 19.138", "O 1.020 -7.266 20.062", "O -1.646 -3.174 15.448", "O 0.610 -4.407 20.064", "O 6.127 -7.248 20.016", "O 3.505 -6.127 20.103", "O 5.778 -1.436 15.448", "Li -0.009 -8.895 21.365", "Li 5.136 -5.930 16.103", "Ta 0.000 -8.895 16.790", "Ta 5.136 -8.895 16.790", "O 1.565 -5.769 17.748", "O -0.922 -4.656 17.748", "O -0.642 -7.366 17.748", "O 6.700 -5.769 17.748", "O 4.213 -4.656 17.748", "O 4.493 -7.366 17.748", "Li -0.026 -2.960 18.454", "Li 5.160 -2.992 18.454", "Ta 2.215 -10.249 23.656", "Ta 5.364 -9.057 23.632", "O 3.069 -11.884 24.677", "O -1.671 -6.129 20.010", "O 0.902 -10.256 24.853", "O 6.227 -10.266 24.663", "O 3.596 -9.260 24.657", "O 5.830 -4.388 20.023", "Li 1.067 -12.005 25.461", "Li 5.164 -8.864 20.488", "Ta -0.013 -11.776 21.414", "Ta 5.214 -11.840 21.394", "O 1.796 -8.847 22.401", "O -0.951 -7.490 22.313", "O -0.757 -10.445 22.364", "O 6.740 -8.782 22.321", "O 4.262 -7.392 22.489", "O 4.375 -10.353 22.412", "Li 0.081 -6.142 23.173", "Li 7.228 -6.677 25.286"]}}, "notes_on_the_results": {"doubts": ["The narrow slab's relaxation reaches its held middle, whose bonds changed by up to 3.3% and whose forces reach 4.0 eV/Å. So a thicker slab may give a lower work.", "The cut's two faces differ, and charge or a field can pass between them through so thin a slab. The work may then depend on its thickness. The rigid cut has no gap, as is usual for a polar cut, whose work may be much lower with a stepped cut in a larger cell than was searched.", "The wider slab's relaxation reaches its held middle, whose bonds changed by up to 2.6% and whose forces reach 1.8 eV/Å. So a thicker slab may give a lower work."]}, "run_times": ["r²SCAN relaxation of the crystal, in VASP (10 atoms): 512 s on 32 vCPUs (AMD EPYC).", "a search of cuts and their faces on the learned potential PET-MAD (40 atoms): 336 s on 16 vCPUs (AMD EPYC).", "r²SCAN relaxation of a slab, in VASP, 13 runs (40 to 80 atoms): 2,793 to 20,876 s each on 32 vCPUs (AMD EPYC, Intel Xeon).", "r²SCAN relaxation of a slab, from a shake, in VASP, 3 runs (40 to 80 atoms): 1,195 to 6,899 s each on 32 vCPUs (Intel Xeon).", "r²SCAN single point of a slab, in VASP, 10 runs (40 to 80 atoms): 603 to 11,895 s each on 32 vCPUs (AMD EPYC, Intel Xeon).", "r²SCAN single point of the closed cell, in VASP, 2 runs (40 atoms): 87 to 150 s each on 32 vCPUs (AMD EPYC).", "r²SCAN single point of a partly opened cut, in VASP, 10 runs (40 atoms): 259 to 1,484 s each on 32 vCPUs (AMD EPYC, Intel Xeon).", "PBEsol relaxation of the crystal, in VASP (10 atoms): 180 s on 32 vCPUs (AMD EPYC).", "PBEsol single point of the closed cell, in VASP (40 atoms): 78 s on 32 vCPUs (AMD EPYC).", "PBEsol single point of a slab, in VASP, 4 runs (40 to 80 atoms): 859 to 7,009 s each on 32 vCPUs (AMD EPYC).", "PBEsol single point of a partly opened cut, in VASP (40 atoms): 287 s on 32 vCPUs (AMD EPYC).", "r²SCAN+rVV10 single point of the closed cell, in VASP (40 atoms): 110 s on 32 vCPUs (AMD EPYC).", "r²SCAN+rVV10 single point of a slab, in VASP, 4 runs (40 to 80 atoms): 1,777 to 16,107 s each on 32 vCPUs (AMD EPYC).", "r²SCAN+rVV10 single point of a partly opened cut, in VASP (40 atoms): 269 s on 32 vCPUs (AMD EPYC).", "HSE06 single point of the closed cell, in VASP (40 atoms): 3,231 s on 32 vCPUs (AMD EPYC).", "HSE06 single point of a slab, in VASP, 3 runs (40 to 80 atoms): 6,254 to 22,930 s each on 32 vCPUs (AMD EPYC).", "a search of faces in a wider cell on the learned potential PET-MAD, 10 runs (80 atoms): 3,401 to 11,470 s each on 16 vCPUs (AMD EPYC, Intel Xeon).", "r²SCAN phonons and stiffness of the unstrained crystal, in VASP (20 atoms): 1,441 s on 32 vCPUs (AMD EPYC)."]}